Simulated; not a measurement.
{"formula": "Rb2UO2S2", "space_group": "C2/m", "property": "effective masses", "method": {"name": "r²SCAN+rVV10 without spin–orbit coupling or phonons, as the bare bands' conductivity masses, averaged over each edge's carriers at 300 K", "program": "The DFT code and BoltzTraP2 26.3.1"}, "notes": ["A carrier's mass is the harmonic mean over directions.", "The distance to the next band is the least at one k-point, among the states within 0.1 eV of the edge.", "Values are capped at 50 mₑ. A heavier mass is only rough, and the interpolation's noise can make it far too light.", "In reality an actinide's 5f bands are much changed by spin–orbit coupling and by correlation, which are left out, so the figures for any edge that is made of them are only a rough guide.", "Coordinates of k are in the reciprocal axes of the conventional cell.", "The remaining notes are on the crystal's structure and ground state.", "The gap in r²SCAN+rVV10 is typically 20 to 30% too narrow, by our tests.", "With spin–orbit coupling a gap in r²SCAN+rVV10 is usually too narrow, so it needn't be nearer the real one than the gap without."], "caution": "Some of these results are doubtful; see the notes after them.", "structure": {"cell": {"a": 12.857, "b": 4.084, "c": 7.525, "beta": 119.93}, "sites": [["Rb", "4i", 0.1761, 0, 0.6936], ["U", "2a", 0, 0, 0], ["O", "4i", 0.1575, 0, 0.0668], ["S", "4i", 0.456, 0, 0.7323]], "relaxed_in": "r²SCAN+rVV10", "starting_structure": "a guess, made by putting other elements into another crystal's structure, and relaxing or resizing it with learned potentials"}, "values": {"electron_mass_mₑ": 9.2, "electron_masses_by_direction_mₑ": {"along b": 3.2, "at 11° from c": "over 50", "at 11° from the normal to the bc plane": "over 50"}, "electron_density_of_states_mass_mₑ": 27, "effective_density_of_conduction_states_at_300_K_per_cm3": 3.6e+21, "conduction_bottom_at": "zone-boundary point k = (0.5, 0.5, 0)", "distance_to_the_next_conduction_band_eV": 0.0, "hole_mass_mₑ": 5.9, "hole_masses_by_direction_mₑ": {"at 2° from c": 3.2, "along b": 8.5, "at 2° from the normal to the bc plane": 12}, "hole_density_of_states_mass_mₑ": 12, "effective_density_of_valence_states_at_300_K_per_cm3": 1.1e+21, "valence_top_at": "near k = (0, 0.4, 0)", "distance_to_the_next_valence_band_eV": 0.06}, "ground_state": {"method": "r²SCAN+rVV10", "program": "dft", "energy_above_hull_meV_per_atom": 0, "magnetic_order": "none"}, "notes_on_the_results": {"notes": ["Electrons, whose edge lies at the zone-boundary point k = (0.5, 0.5, 0): 3.23 mₑ along b, 88 at 11° from c and 280 at 11° from the normal to the bc plane, with a harmonic mean of 9.24. Their density-of-states mass, with all bands and valleys, is 27.2 mₑ. At the edge's own wavevector, the next band lies 0.03 eV higher. Among the states within 0.1 eV of the edge, that vertical distance falls to zero.", "The valence band comes within 0.02 eV of its top at the zone-boundary point k = (0.5, 0.5, 0) too.", "HSE06 puts the conduction bottom at zone-boundary point k = (0.5, 0.5, −0.5), so the electrons' masses may differ from these.", "HSE06 puts the valence top at zone-boundary point k = (0, 0, 0.5), so the holes' masses may differ from these."], "on_the_method": {"known_error": "We have no test on bands as narrow as its electrons' and holes', whose masses depend strongly on the functional, and whose real carriers often hop as small polarons."}}, "run_times": {"this_property": ["r²SCAN+rVV10 single point with band energies, 2 runs (7 atoms, 54 k-points): 11 s (bands at 1 k-point) and 16 s (bands at 88 k-points) on 4 vCPUs (Intel Xeon).", "r²SCAN+rVV10 single point with band energies, 4 runs (7 atoms, 54 k-points): from 6 s (bands at 276 k-points) to 12 s (bands at 320 k-points) on 16 vCPUs, summing to 39 s.", "BoltzTraP2, band interpolation and Boltzmann transport (7 atoms, 7 bands, 624 irreducible k-points): 11 s on 4 vCPUs (AMD EPYC).", "Together these used 13 vCPU-minutes."]}}